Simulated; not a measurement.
{"series": "Selective deposition: Hf(OiPr)₄ [tetraisopropoxohafnium] on a layer of each inhibitor on bare W(110)", "what_changes": "the inhibitor", "about": "These values are gathered from the members' own records, and the series may have further members that aren't given here. A pair of members is compared in the methods that have both. The methods disagree on it if two put it in opposite orders, each by more than any stated margin, and it's otherwise too close to tell if one is within that margin. Signs are counted likewise. A percentage is null where the mean size is within the margin. Agreement between methods doesn't show that they're right.", "quantities": [{"quantity": "the whole precursor's adsorption energy on the full layer, in eV", "methods_and_checks": ["Plane-wave PAW DFT on slabs in the DFT code. Learned potentials proposed the structures, r²SCAN+rVV10 converged them, and any other method is a single point on those. Energies have no zero-point terms. Each member has the fastest of its searched reactions, by transition-state theory at 250 °C and 10 Pa, so the sort can change along the series. A product can fall back until its by-product leaves, or until a further step uses it up, which is assumed to take a second. An H atom that splits off an arriving molecule on a metal is assumed not to return. The layer is one packing in a small periodic cell, on an ideal slab, and a missing molecule repeats in every cell. A real layer has a range of gaps, and boundaries and dirt, and can spread aside to make room. A co-reactant can also change it, as by hydrolysing a silane's remaining ligands. So these numbers don't say whether a real film grows. No barrier in a layer has been checked against a measurement. Forty cases on layers were searched again, from another seed and with twice the effort. In r²SCAN+rVV10, 76 bound states moved by 0.06 eV on average (5% of the binding), and three were lower by 0.2 to 0.9 eV. 126 reactions' tops moved by 0.15 eV (13% of their mean distance from the gas's level): 12 were lower by 0.2 to 1.3 eV, and 14 higher by 0.2 to 1.0. So the fastest rate at 250 °C moved over a hundredfold on 17 of 75 faces. Both searches share their potentials and their rules for sites, and can miss the same path. These are calculated steps on ideal slabs, and no forecast of whether or where a film grows, even where the methods agree. A rule that we built on such steps called 22 of 50 published cases of selective deposition rightly (44%), where always saying “no selectivity” gets 25."], "members": [{"member": "AcOH [acetic acid]", "r²SCAN+rVV10": -0.9, "rev-vdW-DF2": -0.75, "optB88-vdW": -1.16}, {"member": "BuSH [butanethiol]", "r²SCAN+rVV10": -0.72, "rev-vdW-DF2": -0.64, "optB88-vdW": -1.01}, {"member": "Hacac [acetylacetone (enol)]", "r²SCAN+rVV10": -0.92, "rev-vdW-DF2": -0.75, "optB88-vdW": -1.15}, {"member": "SiMe₂(NMe₂)₂ [bis(dimethylamino)dimethylsilane]", "r²SCAN+rVV10": -0.97, "rev-vdW-DF2": -0.82, "optB88-vdW": -1.21}, {"member": "SiMe₃(NMe₂) [(dimethylamino)trimethylsilane]", "r²SCAN+rVV10": -0.84, "rev-vdW-DF2": -0.73, "optB88-vdW": -1.09}]}, {"quantity": "the energy of the fastest reaction's top on the full layer, from the reactants, in eV", "methods_and_checks": ["Plane-wave PAW DFT on slabs in the DFT code. Learned potentials proposed the structures, r²SCAN+rVV10 converged them, and any other method is a single point on those. Energies have no zero-point terms. Each member has the fastest of its searched reactions, by transition-state theory at 250 °C and 10 Pa, so the sort can change along the series. A product can fall back until its by-product leaves, or until a further step uses it up, which is assumed to take a second. An H atom that splits off an arriving molecule on a metal is assumed not to return. The layer is one packing in a small periodic cell, on an ideal slab, and a missing molecule repeats in every cell. A real layer has a range of gaps, and boundaries and dirt, and can spread aside to make room. A co-reactant can also change it, as by hydrolysing a silane's remaining ligands. So these numbers don't say whether a real film grows. No barrier in a layer has been checked against a measurement. Forty cases on layers were searched again, from another seed and with twice the effort. In r²SCAN+rVV10, 76 bound states moved by 0.06 eV on average (5% of the binding), and three were lower by 0.2 to 0.9 eV. 126 reactions' tops moved by 0.15 eV (13% of their mean distance from the gas's level): 12 were lower by 0.2 to 1.3 eV, and 14 higher by 0.2 to 1.0. So the fastest rate at 250 °C moved over a hundredfold on 17 of 75 faces. Both searches share their potentials and their rules for sites, and can miss the same path. These are calculated steps on ideal slabs, and no forecast of whether or where a film grows, even where the methods agree. A rule that we built on such steps called 22 of 50 published cases of selective deposition rightly (44%), where always saying “no selectivity” gets 25."], "members": [{"member": "AcOH [acetic acid]", "note": "Hf(OiPr)₄ → C₁₂H₂₇HfO₄* + H*, by C–H scission. Its top is a constrained structure, and no saddle. Somewhere on its path inhibitors have moved across the face, with no barrier calculated for that.", "r²SCAN+rVV10": 3.34, "rev-vdW-DF2": 3.76, "optB88-vdW": 3.4}, {"member": "BuSH [butanethiol]", "note": "Hf(OiPr)₄ → C₁₂H₂₇HfO₄* + H*, by C–H scission. Its top is a constrained structure, and no saddle. Somewhere on its path inhibitors have moved across the face, with no barrier calculated for that.", "r²SCAN+rVV10": 3.71, "rev-vdW-DF2": 4.25, "optB88-vdW": 3.87}, {"member": "Hacac [acetylacetone (enol)]", "note": "Hf(OiPr)₄ → C₁₂H₂₇HfO₄* + H*, by C–H scission.", "r²SCAN+rVV10": 1.29, "rev-vdW-DF2": 1.53, "optB88-vdW": 1.25}, {"member": "SiMe₂(NMe₂)₂ [bis(dimethylamino)dimethylsilane]", "note": "Hf(OiPr)₄ → C₁₂H₂₇HfO₄* + H*, by C–H scission. Somewhere on its path inhibitors have moved across the face, with no barrier calculated for that.", "r²SCAN+rVV10": 0.45, "rev-vdW-DF2": 0.69, "optB88-vdW": 0.35}, {"member": "SiMe₃(NMe₂) [(dimethylamino)trimethylsilane]", "note": "Hf(OiPr)₄ → C₁₂H₂₇HfO₄* + H*, by C–H scission. Somewhere on its path inhibitors have moved across the face, with no barrier calculated for that.", "r²SCAN+rVV10": 0.46, "rev-vdW-DF2": 0.66, "optB88-vdW": 0.35}]}, {"quantity": "the whole precursor's adsorption energy on the layer with one molecule missing, in eV", "methods_and_checks": ["Plane-wave PAW DFT on slabs in the DFT code. Learned potentials proposed the structures, r²SCAN+rVV10 converged them, and any other method is a single point on those. Energies have no zero-point terms. Each member has the fastest of its searched reactions, by transition-state theory at 250 °C and 10 Pa, so the sort can change along the series. A product can fall back until its by-product leaves, or until a further step uses it up, which is assumed to take a second. An H atom that splits off an arriving molecule on a metal is assumed not to return. The layer is one packing in a small periodic cell, on an ideal slab, and a missing molecule repeats in every cell. A real layer has a range of gaps, and boundaries and dirt, and can spread aside to make room. A co-reactant can also change it, as by hydrolysing a silane's remaining ligands. So these numbers don't say whether a real film grows. No barrier in a layer has been checked against a measurement. Forty cases on layers were searched again, from another seed and with twice the effort. In r²SCAN+rVV10, 76 bound states moved by 0.06 eV on average (5% of the binding), and three were lower by 0.2 to 0.9 eV. 126 reactions' tops moved by 0.15 eV (13% of their mean distance from the gas's level): 12 were lower by 0.2 to 1.3 eV, and 14 higher by 0.2 to 1.0. So the fastest rate at 250 °C moved over a hundredfold on 17 of 75 faces. Both searches share their potentials and their rules for sites, and can miss the same path. These are calculated steps on ideal slabs, and no forecast of whether or where a film grows, even where the methods agree. A rule that we built on such steps called 22 of 50 published cases of selective deposition rightly (44%), where always saying “no selectivity” gets 25."], "members": [{"member": "AcOH [acetic acid]", "r²SCAN+rVV10": -0.76, "rev-vdW-DF2": -0.64, "optB88-vdW": -1.02}, {"member": "BuSH [butanethiol]", "r²SCAN+rVV10": -0.75, "rev-vdW-DF2": -0.65, "optB88-vdW": -1.05}, {"member": "Hacac [acetylacetone (enol)]", "r²SCAN+rVV10": -1.38, "rev-vdW-DF2": -0.94, "optB88-vdW": -1.42}, {"member": "SiMe₂(NMe₂)₂ [bis(dimethylamino)dimethylsilane]", "r²SCAN+rVV10": -2.95, "rev-vdW-DF2": -2.41, "optB88-vdW": -2.77}, {"member": "SiMe₃(NMe₂) [(dimethylamino)trimethylsilane]", "r²SCAN+rVV10": -1.22, "rev-vdW-DF2": -1.06, "optB88-vdW": -1.48}]}, {"quantity": "the energy of the fastest reaction's top on the layer with one molecule missing, from the reactants, in eV", "methods_and_checks": ["Plane-wave PAW DFT on slabs in the DFT code. Learned potentials proposed the structures, r²SCAN+rVV10 converged them, and any other method is a single point on those. Energies have no zero-point terms. Each member has the fastest of its searched reactions, by transition-state theory at 250 °C and 10 Pa, so the sort can change along the series. A product can fall back until its by-product leaves, or until a further step uses it up, which is assumed to take a second. An H atom that splits off an arriving molecule on a metal is assumed not to return. The layer is one packing in a small periodic cell, on an ideal slab, and a missing molecule repeats in every cell. A real layer has a range of gaps, and boundaries and dirt, and can spread aside to make room. A co-reactant can also change it, as by hydrolysing a silane's remaining ligands. So these numbers don't say whether a real film grows. No barrier in a layer has been checked against a measurement. Forty cases on layers were searched again, from another seed and with twice the effort. In r²SCAN+rVV10, 76 bound states moved by 0.06 eV on average (5% of the binding), and three were lower by 0.2 to 0.9 eV. 126 reactions' tops moved by 0.15 eV (13% of their mean distance from the gas's level): 12 were lower by 0.2 to 1.3 eV, and 14 higher by 0.2 to 1.0. So the fastest rate at 250 °C moved over a hundredfold on 17 of 75 faces. Both searches share their potentials and their rules for sites, and can miss the same path. These are calculated steps on ideal slabs, and no forecast of whether or where a film grows, even where the methods agree. A rule that we built on such steps called 22 of 50 published cases of selective deposition rightly (44%), where always saying “no selectivity” gets 25."], "members": [{"member": "AcOH [acetic acid]", "note": "Hf(OiPr)₄ → C₁₂H₂₇HfO₄* + H*, by C–H scission.", "r²SCAN+rVV10": 1.62, "rev-vdW-DF2": 2.02, "optB88-vdW": 1.69}, {"member": "BuSH [butanethiol]", "note": "Hf(OiPr)₄ → C₁₂H₂₇HfO₄* + H*, by C–H scission.", "r²SCAN+rVV10": 0.64, "rev-vdW-DF2": 1.01, "optB88-vdW": 0.5}, {"member": "Hacac [acetylacetone (enol)]", "note": "Hf(OiPr)₄ → Hf(OiPr)₃* + OiPr*. Its top is a constrained structure, and no saddle.", "r²SCAN+rVV10": -1.21, "rev-vdW-DF2": -0.77, "optB88-vdW": -1.23}, {"member": "SiMe₂(NMe₂)₂ [bis(dimethylamino)dimethylsilane]", "note": "Hf(OiPr)₄ → Hf(OiPr)₃* + OiPr*.", "r²SCAN+rVV10": -2.59, "rev-vdW-DF2": -2.02, "optB88-vdW": -2.37}, {"member": "SiMe₃(NMe₂) [(dimethylamino)trimethylsilane]", "note": "No further reaction was searched, since in the learned potential the precursor reacts freely with the face itself. The products of scission of its Hf–OiPr bond didn't keep their bonds as DFT relaxed them."}]}]}